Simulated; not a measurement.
{"property": "segregation of a dopant, solute or vacancy to a planar fault", "host": "Si", "host_structure": "hexagonal-diamond", "fault": "I3 (T2) stacking fault on (0 0 0 1)", "guest": "Sb on a site of Si, at a charge of +1", "series": ["Guests on sites of Si at the I3 (T2) stacking fault on (0 0 0 1) in hexagonal-diamond Si"], "definition": "A segregation energy is that of the cell with the guest at a site, less that with it at the reference, 14.6 Å from the fault's middle. A negative one means that the fault binds the guest. The cell has a uniform background of opposite charge, and no free carriers. The record is for this charge alone, which needn't be the stable one.", "method": "r²SCAN in VASP 6.6.1, with plane waves and PAW, in a fixed periodic cell of 240 sites, in which the faults lie 32 Å apart and the guest 13.3 Å from its images. The learned potential PET-MAD, which knows no charge, relaxed 24 starts, with the guest or its neighbours pushed off each site. r²SCAN relaxed every atom, from each ideal site, shaken and without symmetry. It took the PAW files Si and Sb_GW, and our own optimiser moved the atoms. Any Bader charges are critic2's, on VASP's grid, and any moments are within the PAW spheres. The plane waves had a cutoff of 350 eV, with Gaussian smearing of 0.01 eV, and energies are taken to zero width. The k-mesh was 2×2×1, shifted off Γ. Each final structure was run with and without spin, unless it had closed shells and a gap of over 0.4 eV, and the lower state kept. HSE06 and PBEsol repeated the main sites as single points on r²SCAN's structures, at 350 and 350 eV. The structures were scaled by 0.999 for PBEsol, which brings the pure host to that functional's own volume. HSE06 began from r²SCAN's spin, at the one k-point (¼, ¼, ¼) and with a coarser grid for the orbitals, and its energies add r²SCAN's change from those to its own mesh and grid. There is no spin–orbit coupling, and no vibration or temperature. Neighbours are listed out to 2.87 Å, or to 1.22 times the nearest one's distance if that is more. The clean fault's and the perfect crystal's values are from smaller cells, with their own meshes and cutoffs. VASP's warning BRMIX is harmless where it comes from starting a charged cell with neutral atoms' densities.", "known_errors": "No segregation energy has been checked against a measurement. Wider or longer cells moved ten guests' energies by 0.003 eV (3%) on average, and at most by 0.019. A search with about three times the starts, and harder shakes, changed one of 32 cases drawn at random by over 0.01 eV: an interstitial H, by 0.08. None of those guests had a lone pair. Any checks and tests that are quoted were made in another program, our DFT code, on like cells. On 33 cases in semiconductors, the two programs' segregation energies differed on average by 0.005 eV (2%) in r²SCAN and 0.004 (2%) in HSE06, and at most by 0.04 of 1.5 eV.", "segregation_energy_on_the_site_nearest_the_fault's_middle_eV": {"r2SCAN": -0.007, "HSE06": -0.007, "PBEsol": -0.008}, "agreement": "Every method is within 0.01 of zero.", "sites": [{"height_ang": -1.19, "segregation_energy_eV": {"r2SCAN": -0.007, "HSE06": -0.007, "PBEsol": -0.008}, "r2SCAN": {"without_the_guest": {"stacking": "hexagonal", "neighbours_ang": "3 Si at 2.349, 1 Si at 2.372"}, "neighbours_ang": "3 Si at 2.553, 1 Si at 2.574", "move_off_the_site_ang": 0.01, "bader_charge_e": -0.4, "gap_on_a_mesh_that_misses_the_band_edges_eV": 0.74}}, {"height_ang": -1.98, "segregation_energy_eV": {"r2SCAN": 0.041, "HSE06": 0.033, "PBEsol": 0.034}, "r2SCAN": {"without_the_guest": {"stacking": "cubic", "neighbours_ang": "4 Si at 2.350"}, "neighbours_ang": "4 Si at 2.553", "move_off_the_site_ang": 0.01, "bader_charge_e": -0.4, "gap_on_a_mesh_that_misses_the_band_edges_eV": 0.73}}, {"height_ang": -4.33, "segregation_energy_eV": {"r2SCAN": 0.041}, "r2SCAN": {"without_the_guest": {"stacking": "cubic", "neighbours_ang": "4 Si at 2.350"}, "neighbours_ang": "4 Si at 2.553", "move_off_the_site_ang": 0.01, "bader_charge_e": -0.4, "gap_on_a_mesh_that_misses_the_band_edges_eV": 0.75}}, {"height_ang": -5.13, "segregation_energy_eV": {"r2SCAN": -0.002}, "r2SCAN": {"without_the_guest": {"stacking": "hexagonal", "neighbours_ang": "3 Si at 2.349, 1 Si at 2.371"}, "neighbours_ang": "3 Si at 2.554, 1 Si at 2.570", "move_off_the_site_ang": 0.01, "bader_charge_e": -0.4, "gap_on_a_mesh_that_misses_the_band_edges_eV": 0.77}}, {"height_ang": -13.83, "segregation_energy_eV": {"r2SCAN": -0.001}, "r2SCAN": {"without_the_guest": {"stacking": "hexagonal", "neighbours_ang": "3 Si at 2.351, 1 Si at 2.369"}, "neighbours_ang": "3 Si at 2.555, 1 Si at 2.568", "move_off_the_site_ang": 0.01, "bader_charge_e": -0.4, "gap_on_a_mesh_that_misses_the_band_edges_eV": 0.86}}, {"height_ang": 14.63, "role": "the reference", "stands_at_eV": 0.0, "r2SCAN": {"without_the_guest": {"stacking": "hexagonal", "neighbours_ang": "3 Si at 2.351, 1 Si at 2.369"}, "neighbours_ang": "3 Si at 2.555, 1 Si at 2.568", "move_off_the_site_ang": 0.01, "bader_charge_e": -0.4, "gap_on_a_mesh_that_misses_the_band_edges_eV": 0.87}}], "clean_fault_r2SCAN": {"energy_mJ_per_m2": -84.4, "expansion_along_the_normal_ang": -0.052, "volume_for_each_site_ang3": 20.08}, "perfect_crystal_r2SCAN": {"space_group": "P6_3/mmc (194)", "unstrained_cell_to_which_the_indices_refer": {"a_ang": 3.829, "b_ang": 3.829, "c_ang": 6.337, "alpha": 90.0, "beta": 90.0, "gamma": 120.0}, "bulk_modulus_at_fixed_shape_and_sites_GPa": 97, "unstrained_gap_on_its_own_denser_mesh_eV": 0.62}, "structures_r2SCAN": {"about": "The atoms are those nearest the guest, in Å from it, with z along the fault's normal.", "cell_ang": [[11.487, -6.632, 0.0], [0.0, 13.264, 0.0], [0.0, 0.0, 31.632]], "at_a_height_of_-1.19_ang": ["Sb 0.000 0.000 0.000", "Si -2.079 -1.200 -0.870", "Si 2.079 -1.200 -0.870", "Si -0.001 2.401 -0.870", "Si -0.001 0.001 2.574", "Si 1.946 3.353 0.002", "Si 3.876 0.009 0.002", "Si -1.931 -3.361 0.002", "Si 1.930 -3.361 0.002", "Si -3.877 0.010 0.002", "Si -1.947 3.353 0.002", "Si 0.000 2.228 -3.204", "Si 1.928 -1.113 -3.204", "Si -1.929 -1.113 -3.204", "Si 1.949 -1.125 3.196", "Si -1.949 -1.125 3.198", "Si 0.000 2.251 3.198"], "at_the_reference": ["Sb 0.000 0.000 0.000", "Si -2.078 -1.200 -0.877", "Si 2.078 -1.200 -0.878", "Si 0.000 2.400 -0.877", "Si 0.000 0.000 2.568", "Si 3.876 0.010 -0.002", "Si -1.947 3.352 -0.002", "Si 1.947 3.352 -0.002", "Si -1.930 -3.362 -0.002", "Si 1.930 -3.362 -0.002", "Si -3.877 0.010 -0.002", "Si -1.950 -1.126 3.195", "Si 1.950 -1.126 3.194", "Si 0.000 2.252 3.195", "Si -1.934 -1.117 -3.229", "Si 0.000 2.233 -3.229", "Si 1.934 -1.117 -3.229", "Si 0.000 0.000 -3.972"]}, "run_times": ["r²SCAN relaxation of the perfect crystal, in VASP (4 atoms): 144 s on 16 vCPUs (AMD EPYC).", "r²SCAN relaxation of a fault, with single points of it and of the perfect crystal, in VASP (20 atoms): 182 s on 32 vCPUs (AMD EPYC).", "a search of a guest's sites and forms on the learned potential PET-MAD (240 atoms): 90 s on 16 vCPUs (AMD EPYC).", "r²SCAN runs of the wide cell without a guest, in VASP, 2 runs (240 atoms): 510 to 2,358 s each on 32 vCPUs (AMD EPYC).", "r²SCAN relaxation and single point of a guest at one site, in VASP, 6 runs (240 atoms): 1,529 to 2,571 s each on 32 vCPUs (AMD EPYC, Intel Xeon).", "HSE06 single points on r²SCAN's structures, in VASP, 3 runs (240 atoms): 2,143 to 2,741 s each on 32 vCPUs (AMD EPYC, Intel Xeon).", "PBEsol search for the perfect crystal's volume, in VASP (4 atoms): 27 s on 16 vCPUs (AMD EPYC).", "PBEsol single points on r²SCAN's structures, in VASP, 3 runs (240 atoms): 318 to 411 s each on 32 vCPUs (AMD EPYC, Intel Xeon)."]}